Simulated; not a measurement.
{"material": "F-43m BP(110) on C2/c Y₂SiO₅(20-1)", "family": "junctions of semiconductors and insulators", "design": {"substrate": "Y2SiO5", "film": "BP", "fit": 1}, "method": "One abrupt interface between two stoichiometric slabs in vacuum, at 0 K, with the film strained to the substrate. Indices are on the axes of each space group's standard setting. Each crystal was relaxed beforehand in r²SCAN+rVV10 in VASP. The learned potential PET-MAD ranked its faces and endings, and with D3 chose the arrangement, and but for magnetic metals and some other magnets set the film's thinning and inner displacements and each slab's far face, which DFT holds as they are. r²SCAN+rVV10 in our DFT code (PAW, 480 eV, dipole correction) relaxed up to 6 Å on each side of the interface, and the same atoms of each slab alone, for up to three pairs of endings. The values are those of the pair with the highest work of separation less the cost of its two cuts, which is the potential's less what the bare slabs gain in DFT. Band edges are those of the unstrained bulk crystals in HSE06, plus any spin–orbit shift from r²SCAN in VASP, lined up by the atoms' potentials in each slab's middle, and followed to the interface along any field there.", "check_against_measurements": {"summary": "The valence offsets were compared with published measurements on 103 pairs, whatever face was measured, and the conduction offsets on 40, many of them derived from measured gaps. They were 0.91 and 0.93 eV off (root mean square). Half of the valence offsets were within 0.38 eV, but 19 missed by over 1 eV, and the worst by 3.9 eV. Sorted afterwards, those with a face that is said to be made neutral by a partly filled plane, or with a warning of a field, did no better than predicting no change, and those with a gap of over 6 eV were about 1.2 eV off. The work and the dipole are unchecked. About a fifth of the library was added after this comparison: most of its magnets, ordered alloys and semimetals, every crystal of over 24 atoms, and those with Pr, Nd or a noble gas.", "properties": {"valence offset": {"bar": "missed, with a mean error in a change of 0.92 eV, against a bar of 0.35 and 1.76 for predicting no change", "least_change_taken_as_resolved": "0.95 eV"}, "conduction offset": {"bar": "missed, with a mean error in a change of 0.70 eV, against a bar of 0.35 and 1.42 for predicting no change", "least_change_taken_as_resolved": "0.95 eV"}}}, "known_limit": "Our DFT code often warns that a k-mesh, which is shifted off Γ, lacks the crystal's symmetry. For 107 bulk crystals with that warning, the HSE06 gaps were within 0.1 eV of VASP's. Its effect on the slabs is untested.", "warnings": ["Only those faces of Y₂SiO₅ that have small cells were tried, so it may have one of lower energy.", "Nothing tests how far the two crystals would react in time, or whether this interface could be grown. Other faces, endings or oxygen contents can give very different values."], "caution": "Some of these results are doubtful; see the notes after them.", "substrate": {"formula": "Y2SiO5", "space_group": "C2/c", "lattice_lengths_A": [14.412, 6.704, 10.377], "face": "(20-1)", "cells_in_the_ending": 1, "outer_planes_before_relaxing": "O, YO at 1.0 Å, YSiO₂ at 1.5 Å, O at 1.6 Å", "on_the_relaxed_bare_face": "each element's outermost atom lies at a depth of 0.0 Å for O, 0.9 Å for Y and 1.1 Å for Si", "hse06_gap_eV": 6.56, "r2scan_rvv10_gap_without_spin_orbit_coupling_eV": 5.42, "spin_orbit_coupling_included": true, "bare_ionisation_energy_eV": 7.45, "bare_electron_affinity_eV": 0.89}, "film": {"formula": "BP", "space_group": "F-43m", "lattice_lengths_A": [4.527, 4.527, 4.527], "face": "(110)", "cells_in_the_ending": 1, "outer_planes_before_relaxing": "BP, BP at 1.6 Å", "on_the_relaxed_bare_face": "each element's outermost atom lies at a depth of 0.0 Å for P and 0.5 Å for B", "note": "The lattice lengths are the unstrained crystal's, and the bare levels the strained film's.", "hse06_gap_eV": 1.95, "r2scan_rvv10_gap_without_spin_orbit_coupling_eV": 1.38, "spin_orbit_coupling_included": false, "bare_ionisation_energy_eV": 6.22, "bare_electron_affinity_eV": 4.27}, "fit": "4 cells of BP(110) on 1 of Y₂SiO₅(20-1), with [1-10] along [010], in 59.9 Å² and 208 atoms; the film is strained by +4.7% and −1.3% in the plane and +0.1% along its normal", "values": {"valence_offset_eV": 3.0, "conduction_offset_eV": -1.61, "work_of_separation_J_per_m2": 1.29, "shortest_distance_across_A": 1.49, "interface_dipole_eV": 1.77, "alignment": "straddling (type I), with the lower conduction edge in BP and the higher valence edge in BP"}, "standard_errors": {}, "definitions": {"valence_offset_eV": "The film's valence edge less the substrate's.", "conduction_offset_eV": "The film's conduction edge less the substrate's.", "work_of_separation_J_per_m2": "The energy to part the interface into two relaxed slabs, with the film still strained.", "shortest_distance_across_A": "The shortest distance between an atom of the substrate and one of the film.", "interface_dipole_eV": "How far joining raises the film's levels against the substrate's, from where a common vacuum level puts them."}, "search": ["the learned potential PET-MAD, with D3's dispersion, relaxed 32 placings, and has a work of separation of 1.41 J/m² for this one", "Y₂SiO₅ ends, before relaxing and in one cell of its face, in O, YO at 1.0 Å, YSiO₂ at 1.5 Å, O at 1.6 Å", "BP ends, before relaxing and in one cell of its face, in BP, BP at 1.6 Å"], "other_endings": [], "bonding": "shortest distance across 1.49 Å (B–O, the film's atom first); contacts within 1.17 times their covalent radii and 0.7 Å of both atoms' shortest: B–O 3.3 per nm² at 1.49–1.50 Å, P–Y 8.3 per nm² at 2.85–3.40 Å, B–Y 1.7 per nm² at 3.19 Å", "structure": {"cell_A": [[6.704, 0.0, 0.0], [-3.352, 8.938, 0.0], [0.0, 0.0, 56.0]], "symbols": "O O Y O Si Y O O O O Y Si O Y O O O O Y O Si Y O O O O Y Si O Y O O O O Y O Si Y O O O O Y Si O Y O O O O Y O Si Y O O O O Y Si O Y O O O O Y O Si Y O O O O Y Si O Y O O O O Y O Si Y O O O O Y Si O Y O O B P B P B P B P B P B P B P B P B P B P B P B P B P B P B P B P B P B P B P B P B P B P B P B P B P B P B P B P B P B P B P B P B P B P B P B P B P B P B P B P B P B P B P B P B P B P B P B P B P B P B P B P B P B P B P B P", "substrate_atoms": 96, "positions_from_the_learned_potential_A": [[3.13, 0.92, 6.56], [0.35, 5.81, 7.11], [-1.75, 5.24, 7.5], [-1.77, 7.51, 7.51], [2.76, 1.95, 7.71], [0.36, 7.99, 7.68], [2.53, 8.72, 7.93], [3.58, 3.39, 7.59], [3.18, 6.13, 8.53], [3.43, 1.19, 9.04], [5.62, 1.94, 8.58], [3.66, 7.71, 8.5], [1.22, 2.35, 8.18], [1.45, 4.76, 8.66], [-0.76, 4.15, 9.05], [0.81, 6.86, 9.66], [-2.51, 8.21, 9.95], [-0.61, 1.83, 10.61], [1.71, 1.26, 10.75], [1.45, 3.86, 10.93], [0.59, 7.22, 11.21], [-0.81, 4.04, 11.28], [3.84, 4.97, 11.38], [-0.07, 8.68, 11.49], [3.36, 2.42, 11.84], [-0.44, 6.15, 11.87], [-2.5, 7.12, 11.96], [2.74, 3.92, 11.97], [1.94, 7.29, 12.17], [5.06, 0.92, 12.36], [0.65, 0.38, 12.57], [-0.98, 2.97, 13.23], [2.37, 4.36, 13.48], [4.0, 6.96, 14.14], [1.71, 6.41, 14.35], [5.29, 0.04, 14.54], [-0.61, 3.41, 14.74], [0.85, 0.22, 14.75], [2.91, 1.18, 14.84], [0.01, 4.91, 14.87], [-0.01, 7.56, 15.38], [0.44, 2.36, 15.41], [2.5, 3.32, 15.5], [3.96, 0.13, 15.51], [4.77, 3.5, 15.71], [-1.71, 6.06, 15.9], [2.7, 5.52, 16.11], [-2.37, 8.11, 16.77], [4.33, 0.57, 17.02], [2.7, 3.16, 17.68], [4.99, 2.62, 17.89], [-1.94, 5.18, 18.08], [-2.74, 8.55, 18.28], [2.5, 5.36, 18.29], [0.44, 6.33, 18.38], [-0.01, 1.12, 18.41], [0.01, 3.77, 18.92], [2.91, 7.5, 18.95], [0.85, 8.47, 19.03], [-0.61, 5.27, 19.05], [-1.41, 8.64, 19.24], [1.71, 2.27, 19.44], [4.0, 1.73, 19.64], [2.37, 4.32, 20.31], [-0.98, 5.71, 20.56], [0.65, 8.31, 21.22], [-1.64, 7.76, 21.43], [1.94, 1.39, 21.62], [2.77, 4.75, 21.83], [4.24, 1.58, 21.78], [-0.38, 2.56, 21.86], [3.32, 6.29, 21.9], [6.62, 0.04, 22.33], [3.9, 3.74, 22.43], [-0.74, 4.63, 22.51], [0.61, 1.49, 22.58], [1.51, 4.78, 22.91], [1.68, 7.46, 22.97], [-0.62, 6.78, 23.17], [4.05, 0.5, 23.68], [0.87, 1.89, 24.13], [-0.64, 4.43, 24.82], [1.51, 3.97, 25.17], [1.28, 6.46, 25.36], [3.73, 0.93, 25.19], [-1.0, 6.64, 25.24], [3.53, 7.66, 24.77], [3.07, 2.41, 25.5], [3.53, 5.21, 25.68], [-0.64, 8.75, 25.77], [0.6, 0.68, 26.05], [2.81, 6.67, 25.83], [5.19, 1.18, 25.84], [4.89, 3.42, 26.36], [0.31, 2.87, 27.04], [3.34, 7.46, 27.19], [1.84, 4.23, 49.0], [3.51, 3.32, 49.44], [3.51, 2.23, 47.74], [1.84, 5.63, 47.72], [1.84, 4.46, 46.11], [3.51, 3.36, 46.12], [3.51, 2.23, 44.51], [1.84, 5.6, 44.51], [1.84, 4.46, 42.91], [3.51, 3.36, 42.91], [3.51, 2.23, 41.31], [1.84, 5.6, 41.31], [1.84, 4.46, 39.71], [3.51, 3.36, 39.71], [3.51, 2.23, 38.11], [1.84, 5.6, 38.11], [1.84, 4.46, 36.5], [3.51, 3.36, 36.5], [3.51, 2.23, 34.9], [1.84, 5.6, 34.9], [1.84, 4.46, 33.3], [3.51, 3.37, 33.3], [3.52, 2.23, 31.71], [1.84, 5.59, 31.71], [1.82, 4.47, 30.1], [3.52, 3.42, 30.09], [3.55, 2.02, 28.82], [1.81, 5.54, 28.45], [1.84, 8.7, 49.0], [3.51, 7.79, 49.44], [3.51, 6.7, 47.74], [5.19, 1.16, 47.72], [1.84, 8.93, 46.11], [3.51, 7.83, 46.12], [3.51, 6.7, 44.51], [5.19, 1.13, 44.51], [1.84, 8.93, 42.91], [3.51, 7.83, 42.91], [3.51, 6.7, 41.31], [5.19, 1.13, 41.31], [1.84, 8.93, 39.71], [3.51, 7.83, 39.71], [3.51, 6.7, 38.11], [5.19, 1.13, 38.11], [1.84, 8.93, 36.5], [3.51, 7.83, 36.5], [3.51, 6.7, 34.9], [5.19, 1.13, 34.9], [1.84, 8.93, 33.31], [3.51, 7.83, 33.3], [3.52, 6.69, 31.7], [5.19, 1.13, 31.72], [1.85, 8.92, 30.15], [3.51, 7.84, 30.1], [3.44, 6.72, 28.49], [5.22, 1.17, 28.61], [-1.52, 4.23, 49.0], [0.16, 3.32, 49.44], [0.16, 2.23, 47.74], [-1.51, 5.63, 47.72], [-1.51, 4.46, 46.11], [0.16, 3.36, 46.12], [0.16, 2.23, 44.51], [-1.51, 5.6, 44.51], [-1.51, 4.46, 42.91], [0.16, 3.36, 42.91], [0.16, 2.23, 41.31], [-1.51, 5.6, 41.31], [-1.51, 4.46, 39.71], [0.16, 3.36, 39.71], [0.16, 2.23, 38.11], [-1.51, 5.6, 38.11], [-1.51, 4.46, 36.5], [0.16, 3.36, 36.5], [0.16, 2.23, 34.9], [-1.51, 5.6, 34.9], [-1.51, 4.46, 33.3], [0.16, 3.36, 33.29], [0.16, 2.22, 31.67], [-1.51, 5.6, 31.7], [-1.49, 4.48, 30.09], [0.17, 3.38, 30.07], [0.26, 2.31, 28.4], [-1.53, 5.6, 28.42], [-1.52, 8.7, 49.0], [0.16, 7.79, 49.44], [0.16, 6.7, 47.74], [1.84, 1.16, 47.72], [-1.51, 8.93, 46.11], [0.16, 7.83, 46.12], [0.16, 6.7, 44.51], [1.84, 1.13, 44.51], [-1.51, 8.93, 42.91], [0.16, 7.83, 42.91], [0.16, 6.7, 41.31], [1.84, 1.13, 41.31], [-1.51, 8.93, 39.71], [0.16, 7.83, 39.71], [0.16, 6.7, 38.11], [1.84, 1.13, 38.11], [-1.51, 8.93, 36.5], [0.16, 7.83, 36.5], [0.16, 6.7, 34.9], [1.84, 1.13, 34.9], [-1.51, 8.94, 33.31], [0.16, 7.84, 33.31], [0.17, 6.69, 31.72], [1.84, 1.13, 31.71], [-1.53, 8.92, 30.12], [0.16, 7.86, 30.11], [0.16, 6.47, 28.8], [1.88, 1.12, 28.55]], "relaxed_positions_A": [[3.13, 0.92, 6.56], [0.35, 5.81, 7.11], [-1.75, 5.24, 7.5], [-1.77, 7.51, 7.51], [2.76, 1.95, 7.71], [0.36, 7.99, 7.68], [2.53, 8.72, 7.93], [3.58, 3.39, 7.59], [3.18, 6.13, 8.53], [3.43, 1.19, 9.04], [5.62, 1.94, 8.58], [3.66, 7.71, 8.5], [1.22, 2.35, 8.18], [1.45, 4.76, 8.66], [-0.76, 4.15, 9.05], [0.81, 6.86, 9.66], [-2.51, 8.21, 9.95], [-0.61, 1.83, 10.61], [1.71, 1.26, 10.75], [1.45, 3.86, 10.93], [0.59, 7.22, 11.21], [-0.81, 4.04, 11.28], [3.84, 4.97, 11.38], [-0.07, 8.68, 11.49], [3.36, 2.42, 11.84], [-0.44, 6.15, 11.87], [-2.5, 7.12, 11.96], [2.74, 3.92, 11.97], [1.94, 7.29, 12.17], [5.06, 0.92, 12.36], [0.65, 0.38, 12.57], [-0.98, 2.97, 13.23], [2.37, 4.36, 13.48], [4.0, 6.96, 14.14], [1.71, 6.41, 14.35], [5.29, 0.04, 14.54], [-0.61, 3.41, 14.74], [0.85, 0.22, 14.75], [2.91, 1.18, 14.84], [0.01, 4.91, 14.87], [-0.01, 7.56, 15.38], [0.44, 2.36, 15.41], [2.5, 3.32, 15.5], [3.96, 0.13, 15.51], [4.77, 3.5, 15.71], [-1.71, 6.06, 15.9], [2.7, 5.52, 16.11], [-2.37, 8.11, 16.77], [4.33, 0.57, 17.02], [2.7, 3.16, 17.68], [4.99, 2.62, 17.89], [-1.94, 5.18, 18.08], [-2.74, 8.55, 18.28], [2.5, 5.36, 18.29], [0.44, 6.33, 18.38], [-0.01, 1.12, 18.41], [0.01, 3.77, 18.92], [2.91, 7.5, 18.95], [0.85, 8.47, 19.03], [-0.61, 5.27, 19.05], [-1.41, 8.64, 19.24], [1.71, 2.27, 19.44], [4.0, 1.73, 19.64], [2.37, 4.32, 20.31], [-0.98, 5.71, 20.56], [0.65, 8.31, 21.22], [-1.64, 7.76, 21.43], [1.94, 1.39, 21.62], [2.77, 4.75, 21.83], [4.24, 1.57, 21.78], [-0.38, 2.57, 21.86], [3.33, 6.29, 21.9], [6.61, 0.05, 22.33], [3.89, 3.73, 22.43], [-0.76, 4.63, 22.52], [0.61, 1.5, 22.57], [1.5, 4.79, 22.89], [1.68, 7.46, 22.99], [-0.63, 6.79, 23.17], [3.99, 0.49, 23.66], [0.88, 1.9, 24.12], [-0.63, 4.43, 24.82], [1.53, 3.95, 25.14], [1.28, 6.48, 25.34], [3.73, 0.93, 25.19], [-1.01, 6.65, 25.23], [3.53, 7.67, 24.76], [3.07, 2.41, 25.53], [3.54, 5.21, 25.66], [-0.63, 8.74, 25.79], [0.6, 0.67, 26.06], [2.82, 6.67, 25.82], [5.21, 1.21, 25.76], [4.92, 3.42, 26.35], [0.31, 2.86, 27.05], [3.36, 7.45, 27.19], [1.83, 4.26, 49.03], [3.51, 3.35, 49.47], [3.51, 2.26, 47.77], [1.83, 5.65, 47.75], [1.83, 4.48, 46.14], [3.51, 3.38, 46.15], [3.51, 2.25, 44.54], [1.83, 5.62, 44.54], [1.83, 4.49, 42.94], [3.51, 3.39, 42.94], [3.51, 2.25, 41.34], [1.83, 5.62, 41.34], [1.83, 4.49, 39.74], [3.51, 3.39, 39.74], [3.51, 2.25, 38.14], [1.83, 5.62, 38.14], [1.83, 4.49, 36.54], [3.51, 3.39, 36.54], [3.51, 2.25, 34.93], [1.83, 5.62, 34.93], [1.83, 4.49, 33.33], [3.51, 3.39, 33.33], [3.51, 2.24, 31.73], [1.84, 5.62, 31.74], [1.82, 4.49, 30.14], [3.52, 3.45, 30.11], [3.54, 2.02, 28.87], [1.81, 5.53, 28.46], [1.83, 8.73, 49.03], [3.51, 7.81, 49.47], [3.51, 6.73, 47.77], [5.19, 1.18, 47.75], [1.83, 8.95, 46.14], [3.51, 7.85, 46.15], [3.51, 6.72, 44.54], [5.19, 1.15, 44.54], [1.83, 8.96, 42.94], [3.51, 7.85, 42.94], [3.51, 6.72, 41.34], [5.19, 1.15, 41.34], [1.83, 8.96, 39.74], [3.51, 7.85, 39.74], [3.51, 6.72, 38.14], [5.19, 1.15, 38.14], [1.83, 8.96, 36.54], [3.51, 7.85, 36.54], [3.51, 6.72, 34.93], [5.19, 1.15, 34.93], [1.84, 8.96, 33.34], [3.51, 7.86, 33.33], [3.51, 6.72, 31.73], [5.18, 1.15, 31.74], [1.83, 8.92, 30.17], [3.5, 7.84, 30.11], [3.44, 6.73, 28.5], [5.2, 1.13, 28.57], [-1.52, 4.26, 49.03], [0.16, 3.35, 49.47], [0.16, 2.26, 47.77], [-1.52, 5.65, 47.75], [-1.52, 4.48, 46.14], [0.16, 3.38, 46.15], [0.16, 2.25, 44.54], [-1.52, 5.62, 44.54], [-1.52, 4.49, 42.94], [0.16, 3.39, 42.94], [0.16, 2.25, 41.34], [-1.52, 5.62, 41.34], [-1.52, 4.49, 39.74], [0.16, 3.39, 39.74], [0.16, 2.25, 38.14], [-1.52, 5.62, 38.14], [-1.52, 4.49, 36.54], [0.16, 3.39, 36.54], [0.16, 2.25, 34.93], [-1.52, 5.62, 34.93], [-1.52, 4.48, 33.33], [0.16, 3.38, 33.31], [0.16, 2.25, 31.69], [-1.52, 5.63, 31.73], [-1.48, 4.5, 30.13], [0.17, 3.4, 30.08], [0.24, 2.32, 28.44], [-1.53, 5.61, 28.43], [-1.52, 8.73, 49.03], [0.16, 7.81, 49.47], [0.16, 6.73, 47.77], [1.83, 1.18, 47.75], [-1.52, 8.95, 46.14], [0.16, 7.85, 46.15], [0.16, 6.72, 44.54], [1.83, 1.15, 44.54], [-1.52, 8.96, 42.94], [0.16, 7.85, 42.94], [0.16, 6.72, 41.34], [1.83, 1.15, 41.34], [-1.52, 8.96, 39.74], [0.16, 7.85, 39.74], [0.16, 6.72, 38.14], [1.83, 1.15, 38.14], [-1.52, 8.96, 36.54], [0.16, 7.85, 36.54], [0.16, 6.72, 34.93], [1.83, 1.15, 34.93], [-1.52, 8.96, 33.34], [0.16, 7.86, 33.34], [0.16, 6.71, 31.76], [1.83, 1.14, 31.73], [-1.54, 8.92, 30.16], [0.15, 7.86, 30.15], [0.17, 6.47, 28.84], [1.86, 1.11, 28.58]], "largest_force_eV_per_A": 0.076}, "notes_on_the_results": {"warnings": ["Alone, the slab of BP has states deep in its gap, as a face that isn't fully reconstructed does. Its bare levels, the dipole and the work may therefore be far from a real surface's, and so may the line-up where the crystals hardly bond."]}, "run_times": ["structure search with the learned potential PET-MAD and D3 (208 atoms): 735 s on 16 vCPUs (AMD EPYC).", "r²SCAN+rVV10 potentials and edges of a bulk crystal in our DFT code, 2 runs (2 to 32 atoms): 6 to 22 s each on 16 vCPUs (Intel Xeon).", "HSE06 band edges of a bulk crystal in our DFT code (32 atoms): 7 s on 60 vCPUs (AMD EPYC).", "HSE06 band edges of a bulk crystal in our DFT code (2 atoms): 7 s on 16 vCPUs (Intel Xeon).", "r²SCAN+rVV10 relaxation of a slab in our DFT code, 3 runs (96 to 208 atoms): 123 to 599 s each on 16 vCPUs (Intel Xeon).", "r²SCAN+rVV10 single point of a slab in our DFT code, 3 runs (96 to 208 atoms): 64 to 381 s each on 16 vCPUs (Intel Xeon)."]}